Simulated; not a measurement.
{"material": "I4/mmm SrO₂(001) on P6₃mc CdSe(10-10)", "family": "junctions of semiconductors and insulators", "design": {"substrate": "CdSe", "film": "SrO2", "fit": 1}, "method": "One abrupt interface between two stoichiometric slabs in vacuum, at 0 K, with the film strained to the substrate. Indices are on the axes of each space group's standard setting. Each crystal was relaxed beforehand in r²SCAN+rVV10 in VASP. The learned potential PET-MAD ranked its faces and endings, and with D3 chose the arrangement, and but for magnetic metals and some other magnets set the film's thinning and inner displacements and each slab's far face, which DFT holds as they are. r²SCAN+rVV10 in our DFT code (PAW, 480 eV, dipole correction) relaxed up to 6 Å on each side of the interface, and the same atoms of each slab alone, for up to three pairs of endings. The values are those of the pair with the highest work of separation less the cost of its two cuts, which is the potential's less what the bare slabs gain in DFT. Band edges are those of the unstrained bulk crystals in HSE06, plus any spin–orbit shift from r²SCAN in VASP, lined up by the atoms' potentials in each slab's middle, and followed to the interface along any field there.", "check_against_measurements": {"summary": "The valence offsets were compared with published measurements on 103 pairs, whatever face was measured, and the conduction offsets on 40, many of them derived from measured gaps. They were 0.91 and 0.93 eV off (root mean square). Half of the valence offsets were within 0.38 eV, but 19 missed by over 1 eV, and the worst by 3.9 eV. Sorted afterwards, those with a face that is said to be made neutral by a partly filled plane, or with a warning of a field, did no better than predicting no change, and those with a gap of over 6 eV were about 1.2 eV off. The work and the dipole are unchecked. About a fifth of the library was added after this comparison: most of its magnets, ordered alloys and semimetals, every crystal of over 24 atoms, and those with Pr, Nd or a noble gas.", "properties": {"valence offset": {"bar": "missed, with a mean error in a change of 0.92 eV, against a bar of 0.35 and 1.76 for predicting no change", "least_change_taken_as_resolved": "0.95 eV"}, "conduction offset": {"bar": "missed, with a mean error in a change of 0.70 eV, against a bar of 0.35 and 1.42 for predicting no change", "least_change_taken_as_resolved": "0.95 eV"}}}, "known_limit": "Our DFT code often warns that a k-mesh, which is shifted off Γ, lacks the crystal's symmetry. For 107 bulk crystals with that warning, the HSE06 gaps were within 0.1 eV of VASP's. Its effect on the slabs is untested.", "warnings": ["Nothing tests how far the two crystals would react in time, or whether this interface could be grown. Other faces, endings or oxygen contents can give very different values."], "substrate": {"formula": "CdSe", "space_group": "P6_3mc", "lattice_lengths_A": [4.328, 4.328, 7.049], "face": "(10-10)", "cells_in_the_ending": 1, "outer_planes_before_relaxing": "CdSe, CdSe at 1.2 Å", "on_the_relaxed_bare_face": "each element's outermost atom lies at a depth of 0.0 Å for Se and 0.8 Å for Cd", "hse06_gap_eV": 1.46, "r2scan_rvv10_gap_without_spin_orbit_coupling_eV": 1.08, "spin_orbit_coupling_included": true, "bare_ionisation_energy_eV": 6.23, "bare_electron_affinity_eV": 4.77}, "film": {"formula": "SrO2", "space_group": "I4/mmm", "lattice_lengths_A": [3.532, 3.532, 6.64], "face": "(001)", "cells_in_the_ending": 1, "outer_planes_before_relaxing": "O, Sr at 0.7 Å, O at 1.5 Å", "on_the_relaxed_bare_face": "each element's outermost atom lies at a depth of 0.0 Å for O and 0.8 Å for Sr", "note": "The lattice lengths are the unstrained crystal's, and the bare levels the strained film's.", "hse06_gap_eV": 4.7, "r2scan_rvv10_gap_without_spin_orbit_coupling_eV": 3.46, "spin_orbit_coupling_included": true, "bare_ionisation_energy_eV": 6.0, "bare_electron_affinity_eV": 1.3}, "fit": "7 cells of SrO₂(001) on 3 of CdSe(10-10), with [120] along [1-21-3], in 91.5 Å² and 198 atoms; the film is strained by +4.9% and +0.0% in the plane and −1.0% along its normal", "values": {"valence_offset_eV": -0.99, "conduction_offset_eV": 2.26, "work_of_separation_J_per_m2": 0.44, "shortest_distance_across_A": 2.36, "interface_dipole_eV": -1.22, "alignment": "straddling (type I), with the lower conduction edge in CdSe and the higher valence edge in CdSe"}, "standard_errors": {}, "definitions": {"valence_offset_eV": "The film's valence edge less the substrate's.", "conduction_offset_eV": "The film's conduction edge less the substrate's.", "work_of_separation_J_per_m2": "The energy to part the interface into two relaxed slabs, with the film still strained.", "shortest_distance_across_A": "The shortest distance between an atom of the substrate and one of the film.", "interface_dipole_eV": "How far joining raises the film's levels against the substrate's, from where a common vacuum level puts them."}, "search": ["the learned potential PET-MAD, with D3's dispersion, relaxed 32 placings, and has a work of separation of 0.44 J/m² for this one", "CdSe ends, before relaxing and in one cell of its face, in CdSe, CdSe at 1.2 Å", "SrO₂ ends, before relaxing and in one cell of its face, in O, Sr at 0.7 Å, O at 1.5 Å"], "other_endings": [], "bonding": "shortest distance across 2.36 Å (O–Cd, the film's atom first); contacts within 1.17 times their covalent radii and 0.7 Å of both atoms' shortest: O–Cd 2.2 per nm² at 2.36–2.38 Å, Sr–Se 3.3 per nm² at 3.10–3.25 Å", "structure": {"cell_A": [[4.328, 7.049, 0.0], [-8.657, 7.049, 0.0], [0.0, 0.0, 53.76]], "symbols": "Cd Se Cd Se Cd Se Cd Se Cd Se Cd Se Cd Se Cd Se Cd Se Cd Se Cd Se Cd Se Cd Se Cd Se Cd Se Cd Se Cd Se Cd Se Cd Se Cd Se Cd Se Cd Se Cd Se Cd Se Cd Se Cd Se Cd Se Cd Se Cd Se Cd Se Cd Se Cd Se Cd Se Cd Se Cd Se Cd Se O Sr O O Sr O O Sr O O Sr O O Sr O O Sr O O Sr O O Sr O O Sr O O Sr O O Sr O O Sr O O Sr O O Sr O O Sr O O Sr O O Sr O O Sr O O Sr O O Sr O O Sr O O Sr O O Sr O O Sr O O Sr O O Sr O O Sr O O Sr O O Sr O O Sr O O Sr O O Sr O O Sr O O Sr O O Sr O O Sr O O Sr O O Sr O O Sr O O Sr O O Sr O O Sr O", "substrate_atoms": 72, "positions_from_the_learned_potential_A": [[-6.49, 6.54, 7.55], [-2.16, 11.2, 6.72], [-4.33, 10.57, 8.06], [-4.33, 7.85, 8.18], [-4.33, 7.0, 10.7], [-4.33, 4.35, 10.62], [-2.16, 10.57, 11.9], [-2.16, 7.92, 11.9], [-6.49, 7.05, 14.4], [-2.16, 11.44, 14.4], [-4.33, 10.57, 15.64], [-4.33, 7.92, 15.64], [-4.33, 7.05, 18.14], [-4.33, 4.39, 18.14], [-2.16, 10.57, 19.39], [-2.16, 7.92, 19.39], [-6.49, 7.05, 21.89], [-2.16, 11.44, 21.89], [-4.31, 10.56, 23.12], [-4.33, 7.92, 23.09], [-4.3, 7.05, 25.57], [-4.21, 4.35, 25.79], [-2.09, 10.4, 26.77], [-2.2, 7.82, 26.88], [2.17, 6.54, 7.55], [2.16, 4.15, 6.72], [0.0, 3.52, 8.06], [0.0, 0.8, 8.18], [-4.33, 14.05, 10.7], [-4.33, 11.4, 10.62], [-6.49, 10.57, 11.9], [-6.49, 7.92, 11.9], [2.16, 7.05, 14.4], [2.16, 4.39, 14.4], [0.0, 3.52, 15.64], [0.0, 0.87, 15.64], [-4.33, 14.1, 18.14], [-4.33, 11.44, 18.14], [-6.49, 10.57, 19.39], [-6.49, 7.92, 19.39], [2.16, 7.05, 21.89], [2.16, 4.39, 21.89], [-0.02, 3.58, 23.17], [-0.0, 0.92, 23.06], [4.29, 7.02, 25.49], [-4.26, 11.4, 25.66], [-6.45, 10.18, 26.27], [-6.53, 7.69, 26.77], [-2.16, 6.54, 7.55], [-2.16, 4.15, 6.72], [0.0, 10.57, 8.06], [0.0, 7.85, 8.18], [0.0, 7.0, 10.7], [-0.0, 4.35, 10.62], [-2.16, 3.52, 11.9], [2.16, 7.92, 11.9], [-2.16, 7.05, 14.4], [-2.16, 4.39, 14.4], [0.0, 10.57, 15.64], [0.0, 7.92, 15.64], [-0.0, 7.05, 18.14], [-0.0, 4.39, 18.14], [-2.16, 3.52, 19.39], [2.16, 7.92, 19.39], [-2.16, 7.05, 21.89], [-2.16, 4.39, 21.89], [-4.32, 3.58, 23.22], [-0.01, 7.96, 23.08], [-0.06, 7.15, 25.56], [0.01, 4.41, 25.7], [-2.03, 3.11, 26.72], [2.15, 7.62, 26.82], [-4.09, 3.83, 47.04], [-0.38, 8.37, 46.25], [-4.08, 3.85, 45.54], [-0.39, 8.38, 43.74], [-1.0, 5.87, 42.99], [-0.37, 8.39, 42.25], [-0.99, 5.87, 40.46], [-0.37, 8.39, 39.71], [-0.99, 5.87, 38.97], [-0.37, 8.39, 37.18], [-0.99, 5.87, 36.43], [-0.37, 8.39, 35.68], [-0.99, 5.87, 33.89], [-0.39, 8.31, 33.16], [-1.04, 5.63, 32.41], [-0.4, 8.25, 30.71], [-0.99, 5.92, 29.8], [-0.31, 8.41, 29.23], [-5.95, 6.86, 47.04], [-2.23, 11.39, 46.25], [-5.94, 6.87, 45.54], [-2.24, 11.4, 43.74], [-2.86, 8.89, 42.99], [-2.22, 11.41, 42.25], [-2.84, 8.89, 40.46], [-2.22, 11.41, 39.71], [-2.84, 8.89, 38.97], [-2.23, 11.41, 37.18], [-2.84, 8.89, 36.43], [-2.22, 11.41, 35.68], [-2.84, 8.89, 33.89], [-2.25, 11.32, 33.15], [-2.89, 8.77, 32.41], [-2.27, 11.11, 30.35], [-2.9, 8.66, 29.93], [-2.23, 11.53, 28.89], [-2.86, 8.87, 47.04], [-3.47, 6.36, 46.25], [-2.85, 8.89, 45.54], [-3.48, 6.37, 43.74], [-4.09, 3.85, 42.99], [-3.46, 6.37, 42.25], [-4.08, 3.85, 40.46], [-3.46, 6.37, 39.71], [-4.08, 3.85, 38.97], [-3.46, 6.37, 37.18], [-4.08, 3.86, 36.43], [-3.46, 6.37, 35.68], [-4.08, 3.85, 33.89], [-3.48, 6.29, 33.16], [-4.14, 3.65, 32.41], [-3.48, 6.21, 30.7], [-4.09, 3.8, 29.9], [-3.56, 6.24, 29.2], [0.85, 2.83, 47.04], [-8.42, 7.37, 46.25], [0.86, 2.84, 45.54], [-8.43, 7.38, 43.74], [-4.71, 11.91, 42.99], [-8.41, 7.38, 42.25], [-4.7, 11.91, 40.46], [-8.41, 7.38, 39.71], [-4.7, 11.91, 38.97], [-8.41, 7.38, 37.18], [-4.7, 11.91, 36.43], [-8.41, 7.38, 35.68], [-4.7, 11.91, 33.89], [-8.42, 7.29, 33.16], [-4.74, 11.67, 32.42], [-8.43, 7.11, 30.72], [-4.71, 11.81, 29.87], [-8.46, 7.35, 29.24], [-4.71, 11.89, 47.04], [-5.33, 9.38, 46.25], [-4.7, 11.91, 45.54], [-5.33, 9.39, 43.74], [-5.95, 6.87, 42.99], [-5.32, 9.39, 42.25], [-5.94, 6.88, 40.46], [-5.32, 9.39, 39.71], [-5.93, 6.88, 38.97], [-5.32, 9.39, 37.18], [-5.93, 6.88, 36.43], [-5.32, 9.39, 35.68], [-5.94, 6.88, 33.89], [-5.35, 9.3, 33.15], [-5.97, 6.66, 32.41], [-5.37, 9.31, 30.63], [-5.99, 6.85, 29.82], [-5.26, 9.37, 29.14], [-1.0, 5.85, 47.04], [-1.62, 3.34, 46.25], [-0.99, 5.87, 45.54], [-1.62, 3.35, 43.74], [2.09, 7.88, 42.99], [-1.61, 3.35, 42.25], [2.1, 7.88, 40.46], [-1.61, 3.35, 39.71], [2.1, 7.88, 38.97], [-1.61, 3.35, 37.18], [2.1, 7.88, 36.43], [-1.61, 3.35, 35.68], [2.1, 7.88, 33.89], [-1.64, 3.26, 33.15], [2.07, 7.74, 32.41], [-1.71, 3.06, 30.35], [2.06, 7.64, 29.93], [-1.47, 3.63, 28.96], [2.09, 7.86, 47.04], [1.48, 5.35, 46.25], [2.1, 7.88, 45.54], [1.47, 5.36, 43.74], [0.85, 2.84, 42.99], [1.49, 5.36, 42.25], [0.87, 2.85, 40.46], [1.49, 5.37, 39.71], [0.87, 2.85, 38.97], [1.48, 5.36, 37.18], [0.87, 2.85, 36.43], [1.49, 5.36, 35.68], [0.87, 2.85, 33.89], [1.46, 5.28, 33.15], [0.77, 2.64, 32.42], [1.41, 5.19, 30.62], [0.83, 2.77, 29.89], [1.48, 5.2, 29.12]], "relaxed_positions_A": [[-6.49, 6.54, 7.55], [-2.16, 11.2, 6.72], [-4.33, 10.57, 8.06], [-4.33, 7.85, 8.18], [-4.33, 7.0, 10.7], [-4.33, 4.35, 10.62], [-2.16, 10.57, 11.9], [-2.16, 7.92, 11.9], [-6.49, 7.05, 14.4], [-2.16, 11.44, 14.4], [-4.33, 10.57, 15.64], [-4.33, 7.92, 15.64], [-4.33, 7.05, 18.14], [-4.33, 4.39, 18.14], [-2.16, 10.57, 19.39], [-2.16, 7.92, 19.39], [-6.49, 7.05, 21.89], [-2.16, 11.44, 21.89], [-4.32, 10.56, 23.13], [-4.33, 7.92, 23.08], [-4.29, 7.05, 25.58], [-4.2, 4.37, 25.78], [-2.09, 10.43, 26.81], [-2.19, 7.85, 26.86], [2.17, 6.54, 7.55], [2.16, 4.15, 6.72], [0.0, 3.52, 8.06], [0.0, 0.8, 8.18], [-4.33, 14.05, 10.7], [-4.33, 11.4, 10.62], [-6.49, 10.57, 11.9], [-6.49, 7.92, 11.9], [2.16, 7.05, 14.4], [2.16, 4.39, 14.4], [0.0, 3.52, 15.64], [0.0, 0.87, 15.64], [-4.33, 14.1, 18.14], [-4.33, 11.44, 18.14], [-6.49, 10.57, 19.39], [-6.49, 7.92, 19.39], [2.16, 7.05, 21.89], [2.16, 4.39, 21.89], [-0.01, 3.57, 23.17], [-0.0, 0.92, 23.05], [4.29, 7.04, 25.51], [-4.26, 11.42, 25.67], [-6.43, 10.21, 26.36], [-6.52, 7.7, 26.76], [-2.16, 6.54, 7.55], [-2.16, 4.15, 6.72], [0.0, 10.57, 8.06], [0.0, 7.85, 8.18], [0.0, 7.0, 10.7], [-0.0, 4.35, 10.62], [-2.16, 3.52, 11.9], [2.16, 7.92, 11.9], [-2.16, 7.05, 14.4], [-2.16, 4.39, 14.4], [0.0, 10.57, 15.64], [0.0, 7.92, 15.64], [0.0, 7.05, 18.14], [0.0, 4.39, 18.14], [-2.16, 3.52, 19.39], [2.16, 7.92, 19.39], [-2.16, 7.05, 21.89], [-2.16, 4.39, 21.89], [-4.33, 3.57, 23.22], [-0.0, 7.96, 23.07], [-0.05, 7.15, 25.57], [0.03, 4.42, 25.7], [-2.03, 3.16, 26.75], [2.15, 7.66, 26.82], [-4.11, 3.84, 47.01], [-0.39, 8.38, 46.22], [-4.1, 3.86, 45.5], [-0.4, 8.39, 43.71], [-1.01, 5.88, 42.96], [-0.38, 8.4, 42.22], [-1.0, 5.88, 40.43], [-0.38, 8.4, 39.68], [-1.0, 5.88, 38.93], [-0.38, 8.4, 37.14], [-1.0, 5.88, 36.4], [-0.38, 8.4, 35.65], [-1.0, 5.88, 33.86], [-0.39, 8.31, 33.14], [-1.04, 5.61, 32.39], [-0.41, 8.24, 30.71], [-0.99, 5.93, 29.81], [-0.32, 8.42, 29.23], [-5.96, 6.87, 47.01], [-2.25, 11.4, 46.22], [-5.95, 6.88, 45.5], [-2.25, 11.41, 43.71], [-2.87, 8.9, 42.96], [-2.24, 11.42, 42.22], [-2.86, 8.9, 40.43], [-2.24, 11.42, 39.68], [-2.86, 8.9, 38.93], [-2.24, 11.42, 37.14], [-2.86, 8.9, 36.4], [-2.24, 11.42, 35.65], [-2.86, 8.9, 33.86], [-2.26, 11.32, 33.13], [-2.89, 8.76, 32.39], [-2.28, 11.08, 30.34], [-2.91, 8.66, 29.93], [-2.22, 11.55, 28.91], [-2.87, 8.88, 47.01], [-3.48, 6.37, 46.22], [-2.86, 8.9, 45.5], [-3.49, 6.38, 43.71], [-4.1, 3.86, 42.96], [-3.47, 6.38, 42.22], [-4.09, 3.86, 40.43], [-3.47, 6.38, 39.68], [-4.09, 3.86, 38.93], [-3.47, 6.38, 37.14], [-4.09, 3.87, 36.4], [-3.47, 6.38, 35.65], [-4.09, 3.86, 33.86], [-3.48, 6.3, 33.14], [-4.14, 3.64, 32.39], [-3.49, 6.21, 30.68], [-4.1, 3.8, 29.92], [-3.56, 6.24, 29.19], [0.84, 2.84, 47.01], [-8.43, 7.38, 46.22], [0.85, 2.86, 45.5], [-8.44, 7.39, 43.71], [-4.72, 11.92, 42.96], [-8.42, 7.39, 42.22], [-4.71, 11.92, 40.43], [-8.42, 7.39, 39.68], [-4.71, 11.92, 38.93], [-8.42, 7.39, 37.14], [-4.71, 11.92, 36.4], [-8.42, 7.39, 35.65], [-4.71, 11.92, 33.86], [-8.43, 7.29, 33.14], [-4.74, 11.65, 32.4], [-8.44, 7.09, 30.7], [-4.71, 11.81, 29.87], [-8.46, 7.37, 29.24], [-4.72, 11.9, 47.01], [-5.34, 9.39, 46.22], [-4.72, 11.92, 45.5], [-5.35, 9.4, 43.71], [-5.96, 6.88, 42.96], [-5.33, 9.4, 42.22], [-5.95, 6.89, 40.43], [-5.33, 9.4, 39.68], [-5.95, 6.89, 38.93], [-5.33, 9.4, 37.14], [-5.95, 6.89, 36.4], [-5.33, 9.4, 35.65], [-5.95, 6.89, 33.86], [-5.35, 9.3, 33.12], [-5.97, 6.64, 32.39], [-5.37, 9.33, 30.61], [-5.99, 6.86, 29.82], [-5.28, 9.37, 29.12], [-1.01, 5.86, 47.01], [-1.63, 3.35, 46.22], [-1.0, 5.88, 45.5], [-1.64, 3.36, 43.71], [2.08, 7.89, 42.96], [-1.62, 3.36, 42.22], [2.09, 7.89, 40.43], [-1.62, 3.36, 39.68], [2.09, 7.89, 38.93], [-1.62, 3.36, 37.14], [2.09, 7.89, 36.4], [-1.62, 3.36, 35.65], [2.09, 7.89, 33.86], [-1.64, 3.25, 33.13], [2.08, 7.74, 32.39], [-1.72, 3.02, 30.33], [2.06, 7.63, 29.93], [-1.48, 3.65, 28.99], [2.08, 7.87, 47.01], [1.46, 5.36, 46.22], [2.09, 7.89, 45.5], [1.46, 5.37, 43.71], [0.84, 2.85, 42.96], [1.47, 5.38, 42.22], [0.85, 2.86, 40.43], [1.47, 5.38, 39.68], [0.85, 2.86, 38.93], [1.47, 5.38, 37.14], [0.85, 2.86, 36.4], [1.47, 5.38, 35.65], [0.85, 2.86, 33.86], [1.46, 5.28, 33.12], [0.77, 2.62, 32.39], [1.4, 5.18, 30.61], [0.82, 2.77, 29.91], [1.48, 5.2, 29.11]], "largest_force_eV_per_A": 0.059}, "run_times": ["structure search with the learned potential PET-MAD and D3 (198 atoms): 391 s on 16 vCPUs (AMD EPYC).", "r²SCAN+rVV10 potentials and edges of a bulk crystal in our DFT code, 2 runs (3 to 4 atoms): 6 to 7 s each on 16 vCPUs (AMD EPYC, Intel Xeon).", "HSE06 band edges of a bulk crystal in our DFT code, 2 runs (3 to 4 atoms): 8 to 26 s each on 16 vCPUs (Intel Xeon).", "r²SCAN+rVV10 relaxation of a slab in our DFT code, 3 runs (72 to 198 atoms): 63 to 803 s each on 16 vCPUs (Intel Xeon).", "r²SCAN+rVV10 single point of a slab in our DFT code, 3 runs (72 to 198 atoms): 110 to 792 s each on 16 vCPUs (Intel Xeon)."]}